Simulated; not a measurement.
{"series": "Adsorption of HfI4 on H-ended (100) faces", "what_changes": "the semiconductor", "about": "These values are gathered from the members' own records, and the series may have further members that aren't given here. A pair of members is compared in the methods that have both. The methods disagree on it if two put it in opposite orders, each by more than any stated margin, and it's otherwise too close to tell if one is within that margin. Signs are counted likewise. A percentage is null where the mean size is within the margin. Agreement between methods doesn't show that they're right.", "quantities": [{"quantity": "adsorption energy, in eV", "methods_and_checks": ["Plane-wave PAW DFT, with one adsorbate in a periodic slab's cell. A learned potential proposed the poses, r²SCAN+rVV10 relaxed the best, and the other functionals took its lowest structure, which they relaxed again on metals and left as it was elsewhere, so another form may be lower in them. Each value is for the lowest structure found in which the adsorbate stays whole, counted from the clean slab and the free adsorbate, and is negative for binding. A member that reacted in every start, or in effect in its lowest structure, is missing. Reactions weren't searched for and no barrier was calculated, so a member with no remark on a lower product may be only metastable too. Members can also differ in their cell, as each one's coverage shows, and unlike surfaces in their slab's thickness and in how fully they're ended."], "members": [{"member": "diamond(100)-(2×1), with one H on each dimer atom", "note": "1.0 per nm²; no bond to the surface; its class is unchecked against measurements", "r²SCAN+rVV10": -0.54, "rev-vdW-DF2": -0.47, "RPBE-D3": -0.53, "HSE06-D3": -0.76, "ωB97M-V": -0.67}, {"member": "Si(100)-(2×1), with one H on each dimer atom", "note": "0.8 per nm²; no bond to the surface; its class is unchecked against measurements", "r²SCAN+rVV10": -0.46, "rev-vdW-DF2": -0.47, "RPBE-D3": -0.53, "HSE06-D3": -0.85, "ωB97M-V": -0.63}, {"member": "Si₀.₅Ge₀.₅(100)-(2×1), with one H on each dimer atom", "note": "0.8 per nm²; Hf partly bonded to the surface's H at 2.37 Å; its class is unchecked against measurements", "r²SCAN+rVV10": -0.53, "rev-vdW-DF2": -0.49, "RPBE-D3": -0.6, "HSE06-D3": -0.96, "ωB97M-V": -0.7}], "agreement": {"margin": 0.05, "all methods": {"on_each_member's_sign": {"agree": 3, "disagree": 0}, "on_each_pair's_order": {"agree": 0, "disagree": 1, "too_close_to_tell": 2}}, "rev-vdW-DF2 against r²SCAN+rVV10": {"on_each_member's_sign": {"agree": 3, "disagree": 0}, "on_each_pair's_order": {"agree": 0, "disagree": 0, "too_close_to_tell": 3}, "mean_difference": 0.0333, "mean_absolute_difference_as_percent_of_the_mean_size": 7.8, "mean_absolute_difference_in_changes_between_members_as_percent_of_their_mean_size": 100.0}, "RPBE-D3 against r²SCAN+rVV10": {"on_each_member's_sign": {"agree": 3, "disagree": 0}, "on_each_pair's_order": {"agree": 1, "disagree": 0, "too_close_to_tell": 2}, "mean_difference": -0.0433, "mean_absolute_difference_as_percent_of_the_mean_size": 9.8, "mean_absolute_difference_in_changes_between_members_as_percent_of_their_mean_size": 100.0}, "HSE06-D3 against r²SCAN+rVV10": {"on_each_member's_sign": {"agree": 3, "disagree": 0}, "on_each_pair's_order": {"agree": 1, "disagree": 1, "too_close_to_tell": 1}, "mean_difference": -0.347, "mean_absolute_difference_as_percent_of_the_mean_size": 68.0, "mean_absolute_difference_in_changes_between_members_as_percent_of_their_mean_size": 262.5}, "ωB97M-V against r²SCAN+rVV10": {"on_each_member's_sign": {"agree": 3, "disagree": 0}, "on_each_pair's_order": {"agree": 1, "disagree": 0, "too_close_to_tell": 2}, "mean_difference": -0.157, "mean_absolute_difference_as_percent_of_the_mean_size": 30.7, "mean_absolute_difference_in_changes_between_members_as_percent_of_their_mean_size": 50.0}}}]}